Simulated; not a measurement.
{"formula": "CaLaGa3O7", "space_group": "P2_1", "property": "orbital make-up of the electronic states", "method": {"name": "r²SCAN, with Löwdin's projections of the states", "program": "our DFT code", "known_error": "In our tests on 61 crystals, our DFT code and VASP agreed within 0.05 eV on a centre and 1 point on a share nine times in ten, but another choice of orbitals often changes a share by 10 to 60% of itself, and typically moves a centre by 0.1 eV, or by 0.3 for an early metal's d and 0.7 for a metal's p."}, "notes": ["Our DFT code projects the states on free atoms' orbitals, made orthogonal by Löwdin's method, and our own script averages over energy, so counts and shares are approximate.", "A shell's centre is the mean energy of the middle 80% of its filled states, over all its element's atoms, and its marks are the means around their 10% and 90% points. Its count includes its share of the bonds, so a formally empty shell has one too.", "What a shell has below the lowest energy that is counted, as in the 2s bands of N, O and F, is left out, so its count can be short.", "Energies are from the valence-band top, and states are counted down to −12 eV, or −17 for Ga 4s. A shell may have gaps between its marks, so its centre is a mean and needn't be a level. Weight in a distant band can pull a mark far out, and the centre too.", "The shares of the highest filled and the lowest empty state are means over any states that are degenerate with them. Those within 0.3 eV can differ, since a flatter band nearby can outweigh that state.", "The empty d shell of Ca is projected on for the shares, and not for the counts.", "The d shells of Ca and La are wide enough to take in part of the neighbours' states, so their weight in the filled states can be too high.", "The f shell of La is empty in the free atom, so its count is mixed in from other states, and its weight in the filled states depends much on the projection.", "The remaining notes are on the crystal's structure and ground state.", "The gap in r²SCAN is typically 20 to 30% too narrow, by our tests."], "caution": "Some of these results are doubtful; see the notes after them.", "structure": {"cell": {"a": 5.274, "b": 7.948, "c": 7.948, "beta": 89.73}, "sites": [["Ca", "2a", 0.0275, 0, 0.4226], ["La", "2a", 0.0006, 0.1817, 0.9047], ["Ga", "2a", 0.463, 0.4862, 0.8848], ["Ga", "2a", 0.4714, 0.1989, 0.598], ["Ga", "2a", 0.495, 0.3421, 0.2401], ["O", "2a", 0.1877, 0.6973, 0.3864], ["O", "2a", 0.1958, 0.9766, 0.1085], ["O", "2a", 0.2769, 0.4154, 0.0751], ["O", "2a", 0.2997, 0.0092, 0.6778], ["O", "2a", 0.2992, 0.6898, 0.866], ["O", "2a", 0.3033, 0.3602, 0.7242], ["O", "2a", 0.309, 0.2285, 0.3968]], "relaxed_in": "r²SCAN", "starting_structure": "a guess, made by putting other elements into another crystal's structure, and relaxing or resizing it with learned potentials"}, "values": {"filled_shells": {"La 5d": {"electrons_per_atom": 1.1, "centre_eV": -2.14, "lower_mark_eV": -4.3, "upper_mark_eV": -0.8}, "La 4f": {"electrons_per_atom": 0.2, "centre_eV": -1.33, "lower_mark_eV": -3.6, "upper_mark_eV": -0.3}, "Ga 4s": {"electrons_per_atom": 0.5, "centre_eV": -4.96, "lower_mark_eV": -7.4, "upper_mark_eV": -3.4}, "Ga 4p": {"electrons_per_atom": 0.8, "centre_eV": -2.88, "lower_mark_eV": -5.2, "upper_mark_eV": -1.5}, "O 2p": {"electrons_per_atom": 5.0, "centre_eV": -1.71, "lower_mark_eV": -4.2, "upper_mark_eV": -0.4}}, "shares_within_0.3_eV_of_the_valence_band_top_percent": {"O 2p": 94, "La 4f": 1, "Ca 3d": 1, "La 5d": 1, "Ga 4p": 1, "the rest": 4}, "shares_within_0.3_eV_of_the_conduction_band_bottom_percent": {"Ga 4s": 18, "O 2p": 13, "La 5d": 3, "Ga 4p": 2, "Ca 3d": 1, "the rest": 64}, "shares_of_the_highest_filled_state_percent": {"O 2p": 95, "La 5d": 1, "the rest": 4}, "shares_of_the_lowest_empty_state_percent": {"Ga 4s": 18, "O 2p": 10, "La 5d": 2, "Ca 3d": 1, "Ga 4p": 1, "the rest": 69}}, "ground_state": {"method": "r²SCAN", "program": "our DFT code", "energy_above_hull_meV_per_atom": 0, "magnetic_order": "none"}, "notes_on_the_results": {"notes": ["The rest of the states lies in shells that aren't named, such as most elements' outer s, or in no orbital, as between the atoms. At the conduction-band bottom it is so large that the named shells are a poor description. Most metals' empty p shells aren't projected on, so their neighbours' counts and shares take in part of that weight.", "The remaining notes are on the crystal's structure and ground state.", "Learned potentials relaxed some other structures of this formula and put them higher, and DFT didn't calculate them, so one may still be lower."]}, "run_times": {"this_property": ["Our DFT code, r²SCAN single point with density of states, 2 runs (24 atoms, 80 k-points, 539-point k-mesh for the density of states): 89 to 94 s each on 16 vCPUs (AMD EPYC).", "Of these, the runs added for the analysis of the shells (methods run: r²SCAN) used 24 vCPU-minutes.", "Of these, the runs added for the analysis of the band edges (methods run: r²SCAN) used 25 vCPU-minutes.", "A calculation may also rest on runs that weren't added for it."]}}